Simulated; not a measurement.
{"formula": "NbPo2", "space_group": "R3m", "property": "Bader charges", "method": {"name": "r²SCAN+rVV10, with Bader's analysis of the density", "program": "our DFT code", "known_error": "In our tests on over 100 crystals, our DFT code's and VASP's mean charges of an element differed by 0.01 e in the median, and by about 0.3 e at most, in perchlorates, where our DFT code's match a calculation with all the electrons."}, "notes": ["A Bader charge is not an oxidation state: in a salt it's usually smaller, and in an alloy it also counts how the atoms share the space.", "Our own script averages the atoms' charges, and gives any maximum of the density on a bond between two like atoms of a non-metal or metalloid to those atoms.", "Electrons between the atoms, as in an electride, count as an atom's unless the density has a maximum there.", "The values leave out spin–orbit coupling.", "The remaining notes are on the crystal's structure and ground state.", "Nearly all the compounds of Po from which the hull is built are copies of like elements' compounds, so a missing competing phase is likelier than usual.", "r²SCAN+rVV10 can give a metal moments that are too large, or that the real one lacks, and can choose the wrong order."], "caution": "The crystal's structure or ground state is in some doubt; see the notes after the results.", "values": {"mean_charges_e": {"Nb": 1.06, "Po": -0.53}, "mean_basin_volumes_Å3": {"Nb": 17.5, "Po": 36.5}}, "structure": {"cell": {"a": 3.807, "c": 21.643}, "sites": [["Nb", "3a", 0, 0, 0], ["Po", "3a", 0, 0, 0.2458], ["Po", "3a", 0, 0, 0.4212]], "relaxed_in": "r²SCAN+rVV10", "starting_structure": "a guess, made by putting other elements into another crystal's structure, with its cell estimated from like compounds, by learned potentials and a fit to DFT's volumes"}, "ground_state": {"method": "r²SCAN+rVV10", "program": "our DFT code", "energy_above_hull_meV_per_atom": 20, "magnetic_order": "ferromagnetic", "kind_of_order_is_decided_in_this_method": false}, "notes_on_the_results": {"notes": ["The remaining notes are on the crystal's structure and ground state.", "The crystal lies 20 meV per atom above another structure of this formula, one built by analogy with a form of NbTe₂, in space group C2/m.", "The magnetic order is undecided, since the lowest states are too close to rank with confidence.", "Spin–orbit coupling takes the ground state's density of states at the Fermi level from 0.22 to 0.44 per eV per atom."]}, "run_times": {"this_property": ["Our DFT code, r²SCAN+rVV10 single point with Bader charges (3 atoms, 3,136 k-points, spin-polarised): 39 s on 16 vCPUs (Intel Xeon)."]}}